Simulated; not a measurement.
{"material": "F-43m BAs(111)B on R-3m RbHoS₂(0001)", "family": "junctions of semiconductors and insulators", "design": {"substrate": "RbHoS2", "film": "BAs", "fit": 1}, "method": "One abrupt interface between two stoichiometric slabs in vacuum, at 0 K, with the film strained to the substrate. Indices are on the axes of each space group's standard setting. Each crystal was relaxed beforehand in r²SCAN+rVV10 in VASP. The learned potential PET-MAD ranked its faces and endings, and with D3 chose the arrangement, and but for magnetic metals and some other magnets set the film's thinning and inner displacements and each slab's far face, which DFT holds as they are. r²SCAN+rVV10 in our DFT code (PAW, 480 eV, dipole correction) relaxed up to 6 Å on each side of the interface, and the same atoms of each slab alone, for up to three pairs of endings. The values are those of the pair with the highest work of separation less the cost of its two cuts, which is the potential's less what the bare slabs gain in DFT. Band edges are those of the unstrained bulk crystals in HSE06, plus any spin–orbit shift, lined up by the atoms' potentials in each slab's middle, and followed to the interface along any field there. The spin–orbit shifts of RbHoS₂ and BAs are from r²SCAN in VASP. A bare slab's levels follow its field only until a band edge reaches the Fermi level, but the dipole follows it all the way, as the joined cell's levels do.", "check_against_measurements": {"summary": "The valence offsets were compared with published measurements on 103 pairs, whatever face was measured, and the conduction offsets on 40, many of them derived from measured gaps. They were 0.91 and 0.93 eV off (root mean square). Half of the valence offsets were within 0.38 eV, but 19 missed by over 1 eV, and the worst by 3.9 eV. Sorted afterwards, those with a face that is said to be made neutral by a partly filled plane, or with a warning of a field, did no better than predicting no change, and those with a gap of over 6 eV were about 1.2 eV off. The work and the dipole are unchecked. About a fifth of the library was added after this comparison: most of its magnets, ordered alloys and semimetals, every crystal of over 24 atoms, and those with Pr, Nd or a noble gas.", "properties": {"valence offset": {"bar": "missed, with a mean error in a change of 0.92 eV, against a bar of 0.35 and 1.76 for predicting no change", "least_change_taken_as_resolved": "0.95 eV"}, "conduction offset": {"bar": "missed, with a mean error in a change of 0.70 eV, against a bar of 0.35 and 1.42 for predicting no change", "least_change_taken_as_resolved": "0.95 eV"}}}, "known_limit": "Where our DFT code holds a lanthanide's 4f shell in the core, it uses pslibrary's PAW files with an added f projector. That projector was set by agreement with VASP, so a repeat in VASP isn't wholly independent. Our DFT code often warns that a k-mesh, which is shifted off Γ, lacks the crystal's symmetry. For 107 bulk crystals with that warning, the HSE06 gaps were within 0.1 eV of VASP's. Its effect on the slabs is untested.", "warnings": ["The 4f electrons of Ho are held in the core, as for a trivalent atom, by pslibrary's PAW files with an added f projector that was set by agreement with VASP.", "Nothing tests how far the two crystals would react in time, or whether this interface could be grown. Other faces, endings or oxygen contents can give very different values."], "caution": "Some of these results are doubtful; see the notes after them.", "substrate": {"formula": "RbHoS2", "space_group": "R-3m", "lattice_lengths_A": [4.022, 4.022, 22.815], "face": "(0001)", "cells_in_the_ending": 2, "outer_planes_before_relaxing": "Rb, S₂ at 2.3 Å", "on_the_relaxed_bare_face": "each element's outermost atom lies at a depth of 0.0 Å for Rb, 2.0 Å for S and 3.5 Å for Ho", "hse06_gap_eV": 3.16, "r2scan_rvv10_gap_without_spin_orbit_coupling_eV": 2.62, "spin_orbit_coupling_included": true, "bare_ionisation_energy_eV": 2.1, "bare_electron_affinity_eV": -1.06}, "film": {"formula": "BAs", "space_group": "F-43m", "lattice_lengths_A": [4.78, 4.78, 4.78], "face": "(111)B", "cells_in_the_ending": 4, "outer_planes_before_relaxing": "As₃, B₄ at 0.7 Å, As₄ at 2.8 Å", "on_the_relaxed_bare_face": "each element's outermost atom lies at a depth of 0.0 Å for As and 1.0 Å for B", "note": "The lattice lengths are the unstrained crystal's, and the bare levels the strained film's.", "hse06_gap_eV": 1.75, "r2scan_rvv10_gap_without_spin_orbit_coupling_eV": 1.34, "spin_orbit_coupling_included": true, "bare_ionisation_energy_eV": null, "bare_electron_affinity_eV": null}, "fit": "8 cells of BAs(111)B on 6 of RbHoS₂(0001), with [10-1] along [1-100], in 84.1 Å² and 200 atoms; the film is strained by +3.0% and +3.0% in the plane and −0.6% along its normal", "values": {"valence_offset_eV": 0.43, "conduction_offset_eV": -0.97, "work_of_separation_J_per_m2": 0.45, "shortest_distance_across_A": 3.46, "interface_dipole_eV": 3.92, "alignment": "straddling (type I), with the lower conduction edge in BAs and the higher valence edge in BAs"}, "standard_errors": {"work_of_separation_J_per_m2": 0.09, "valence_offset_eV": 0.7, "conduction_offset_eV": 0.7, "interface_dipole_eV": 0.73, "shortest_distance_across_A": 0.03}, "definitions": {"valence_offset_eV": "The film's valence edge less the substrate's.", "conduction_offset_eV": "The film's conduction edge less the substrate's.", "work_of_separation_J_per_m2": "The energy to part the interface into two relaxed slabs, with the film still strained.", "shortest_distance_across_A": "The shortest distance between an atom of the substrate and one of the film.", "interface_dipole_eV": "How far joining raises the film's levels against the substrate's, from where a common vacuum level puts them.", "standard_errors": "Rough allowances for tied endings, a field in a slab, charge in r²SCAN's bands or a semimetal's gap on the k-mesh. They aren't statistical, and leave out the method's own error."}, "search": ["the learned potential PET-MAD, with D3's dispersion, relaxed 32 placings of 2 pairs of endings, and has a work of separation of 0.62 J/m² for this one", "RbHoS₂(0001) is made neutral by a partly filled outer plane, and ends, before relaxing and in 2 cells of its face, in Rb, S₂ at 2.3 Å", "BAs(111)B is made neutral by a partly filled outer plane, and ends, before relaxing and in 4 cells of its face, in As₃, B₄ at 0.7 Å, As₄ at 2.8 Å", "the potential has no spin, and was given Y in place of Ho"], "other_endings": ["in the same DFT with BAs ending in B, As₄ at 2.1 Å, B₄ at 2.8 Å, which ranks 0.15 J/m² behind: valence offset −0.96 eV, conduction offset −2.36 eV, dipole +2.47 eV and work of separation 0.27 J/m², with a bare ionisation energy of 5.52 eV for BAs and As–Rb nearest across (its joined cell's furthest atom, of B, moved 2.39 Å; less sure, for next to no gap in the joined cell, states deep in a bare slab's gap, a rearranged joined cell and a rearranged bare slab)", "another pair of endings ties with the first, in this ranking or in the potential's alone, so its values could have come first"], "bonding": "shortest distance across 3.46 Å (As–Rb, the film's atom first); contacts within 1.17 times their covalent radii and 0.7 Å of both atoms' shortest: As–Rb 7.1 per nm² at 3.46–3.55 Å", "structure": {"cell_A": [[-6.034, -3.484, 0.0], [6.034, -10.451, 0.0], [0.0, 0.0, 60.48]], "symbols": "Rb S S Ho Ho S S Rb Rb S S Ho Ho S S Rb Rb S S Ho Ho S S Rb Rb S S Ho Ho S S Rb Rb S S Ho Ho S S Rb Rb S S Ho Ho S S Rb Rb S S Ho Ho S S Rb Rb S S Ho Ho S S Rb Rb S S Ho Ho S S Rb As B B B B As As As As B B B B As As As As B B B B As As As As B B B B As As As As B B B B As As As As B B B B As As As As B B B B As As As As B B B B As As As As B B B B As As As As B B B B As As As As B B B B As As As As B B B B As As As As B B B B As As As As B B B B As As As As B B B B As As As As B B B B As As As", "substrate_atoms": 72, "positions_from_the_learned_potential_A": [[-0.02, -6.98, 6.8], [-2.01, -8.13, 8.88], [-0.01, -4.65, 8.85], [2.02, -5.8, 10.32], [-2.03, -5.82, 10.36], [0.01, -6.96, 11.84], [2.0, -3.49, 11.84], [-0.0, -4.64, 14.15], [-2.01, -8.13, 14.15], [-2.01, -5.81, 16.49], [2.01, -5.81, 16.49], [2.01, -3.48, 17.95], [-0.0, -6.97, 17.95], [-0.0, -4.64, 19.42], [-2.01, -8.13, 19.42], [2.01, -5.81, 21.76], [-2.01, -5.81, 21.76], [-0.02, -6.98, 23.98], [-4.01, -6.95, 23.97], [-2.03, -8.14, 25.55], [0.01, -4.63, 25.49], [1.99, -5.8, 26.94], [-2.01, -5.79, 26.93], [-0.02, -6.9, 29.14], [-2.04, -3.5, 6.8], [-4.02, -4.64, 8.88], [4.01, -11.61, 8.85], [0.01, -2.32, 10.32], [1.99, -12.78, 10.36], [-2.0, -3.47, 11.84], [6.02, -10.46, 11.84], [-2.01, -1.16, 14.15], [-4.02, -4.64, 14.15], [-4.02, -2.32, 16.49], [-0.0, -2.32, 16.49], [0.0, -0.0, 17.95], [-2.01, -3.48, 17.95], [-2.01, -1.16, 19.42], [-4.02, -4.64, 19.42], [-0.0, -2.32, 21.76], [-4.02, -2.32, 21.76], [-2.03, -3.47, 23.97], [-0.0, -13.91, 23.99], [-4.05, -4.64, 25.54], [4.02, -11.59, 25.52], [-0.01, -2.32, 26.92], [2.01, -12.74, 26.97], [-1.99, -3.46, 29.11], [1.99, -10.46, 6.8], [0.0, -11.61, 8.88], [2.0, -8.13, 8.85], [4.03, -9.28, 10.32], [-0.02, -9.3, 10.36], [2.02, -10.44, 11.84], [4.01, -6.97, 11.84], [2.01, -8.13, 14.15], [-0.0, -11.61, 14.15], [-0.0, -9.29, 16.49], [4.02, -9.29, 16.49], [4.02, -6.97, 17.95], [2.01, -10.45, 17.95], [2.01, -8.13, 19.42], [-0.0, -11.61, 19.42], [4.02, -9.29, 21.76], [-0.0, -9.29, 21.76], [1.98, -10.45, 23.99], [-2.01, -10.44, 24.0], [-0.03, -11.61, 25.58], [2.01, -8.12, 25.53], [3.99, -9.3, 26.98], [0.0, -9.28, 27.0], [1.98, -10.45, 29.36], [0.96, -5.12, 53.68], [0.11, -3.58, 52.13], [0.09, -6.65, 52.1], [-3.04, -5.12, 51.83], [2.72, -5.12, 52.13], [-2.05, -6.87, 51.63], [-2.04, -10.33, 51.65], [0.97, -5.1, 51.05], [0.97, -8.59, 51.63], [-2.05, -10.34, 49.43], [-2.05, -6.88, 49.43], [0.96, -8.6, 49.44], [0.96, -5.12, 49.08], [-4.06, -6.83, 48.66], [1.98, -6.88, 48.68], [-1.07, -5.12, 48.68], [-1.05, -8.61, 48.74], [1.96, -6.86, 46.62], [-4.07, -6.86, 46.62], [-1.05, -8.6, 46.62], [-1.05, -5.12, 46.62], [-0.05, -3.38, 45.95], [-0.05, -6.86, 45.95], [-3.06, -5.12, 45.95], [-3.06, -8.6, 45.95], [-0.05, -6.86, 43.88], [-0.05, -3.38, 43.88], [-3.06, -8.6, 43.88], [-3.06, -5.12, 43.88], [-2.06, -10.35, 43.21], [-2.06, -6.86, 43.21], [0.96, -8.6, 43.21], [0.96, -5.12, 43.21], [-2.06, -6.86, 41.13], [-2.06, -3.38, 41.13], [0.96, -5.12, 41.13], [-5.08, -5.12, 41.13], [1.96, -6.86, 40.46], [-4.07, -6.86, 40.46], [-1.05, -8.6, 40.46], [-1.05, -5.12, 40.46], [-4.07, -6.86, 38.39], [1.96, -6.86, 38.39], [-1.05, -5.12, 38.39], [-1.05, -8.6, 38.39], [-0.05, -6.86, 37.72], [-0.05, -3.38, 37.72], [-3.06, -8.6, 37.72], [-3.06, -5.12, 37.72], [-0.05, -3.38, 35.6], [-0.05, -6.87, 35.75], [-3.06, -5.12, 35.6], [-3.06, -8.62, 35.6], [-2.01, -6.87, 34.96], [-2.06, -3.38, 34.95], [0.94, -5.17, 34.96], [-5.1, -5.08, 34.95], [-2.06, -10.36, 32.89], [-1.15, -6.89, 33.07], [0.51, -7.84, 33.07], [0.52, -5.92, 33.06], [2.01, -6.89, 31.97], [-1.07, -5.1, 32.0], [-1.07, -8.67, 31.97], [0.96, -12.09, 53.68], [0.11, -10.54, 52.13], [0.09, -13.61, 52.1], [2.99, -8.6, 51.83], [2.72, -12.08, 52.13], [3.98, -10.35, 51.63], [-2.04, -3.36, 51.65], [0.97, -12.07, 51.05], [-5.06, -5.11, 51.63], [-2.05, -3.37, 49.43], [3.98, -10.36, 49.43], [-5.07, -5.12, 49.44], [0.96, -12.09, 49.08], [1.97, -10.32, 48.66], [-4.05, -3.4, 48.68], [4.96, -8.6, 48.68], [-1.05, -1.64, 48.74], [-4.07, -3.38, 46.62], [1.96, -10.35, 46.62], [-1.05, -1.64, 46.62], [-1.05, -12.09, 46.62], [-0.05, -10.35, 45.95], [-0.05, -13.83, 45.95], [2.97, -8.6, 45.95], [2.97, -12.09, 45.95], [-0.05, -13.83, 43.88], [-0.05, -10.35, 43.88], [2.97, -12.09, 43.88], [2.97, -8.6, 43.88], [-2.06, -3.38, 43.21], [3.98, -10.35, 43.21], [-5.08, -5.12, 43.21], [0.96, -12.09, 43.21], [3.98, -10.35, 41.13], [-2.06, -10.35, 41.13], [0.96, -12.09, 41.13], [0.96, -8.6, 41.13], [-4.07, -3.38, 40.46], [1.96, -10.35, 40.46], [-1.05, -1.64, 40.46], [-1.05, -12.09, 40.46], [1.96, -10.35, 38.39], [-4.07, -3.38, 38.39], [-1.05, -12.09, 38.39], [-1.05, -1.64, 38.39], [-0.05, -13.83, 37.72], [-0.05, -10.35, 37.72], [2.97, -12.09, 37.72], [2.97, -8.6, 37.72], [-0.05, -10.35, 35.6], [-0.05, -13.83, 35.75], [2.97, -8.6, 35.6], [2.97, -12.1, 35.6], [4.02, -10.34, 34.96], [-2.06, -10.35, 34.94], [0.93, -12.13, 34.96], [0.94, -8.57, 34.97], [-2.07, -3.38, 32.91], [4.87, -10.34, 33.06], [-5.53, -4.33, 33.05], [0.5, -12.86, 33.06], [-4.04, -3.37, 31.96], [-1.07, -12.05, 31.94], [-1.08, -1.66, 31.97]], "relaxed_positions_A": [[-0.02, -6.98, 6.8], [-2.01, -8.13, 8.88], [-0.01, -4.65, 8.85], [2.02, -5.8, 10.32], [-2.03, -5.82, 10.36], [0.01, -6.96, 11.84], [2.0, -3.49, 11.84], [0.0, -4.64, 14.15], [-2.01, -8.13, 14.15], [-2.01, -5.81, 16.49], [2.01, -5.81, 16.49], [2.01, -3.48, 17.95], [0.0, -6.97, 17.95], [0.0, -4.64, 19.42], [-2.01, -8.13, 19.42], [2.01, -5.81, 21.76], [-2.01, -5.81, 21.76], [-0.0, -6.98, 24.06], [-4.01, -6.95, 24.06], [-2.02, -8.14, 25.57], [0.01, -4.63, 25.51], [2.0, -5.79, 26.94], [-2.0, -5.79, 26.93], [-0.01, -6.91, 29.17], [-2.04, -3.5, 6.8], [-4.02, -4.64, 8.88], [4.01, -11.61, 8.85], [0.01, -2.32, 10.32], [1.99, -12.78, 10.36], [-2.0, -3.47, 11.84], [6.02, -10.46, 11.84], [-2.01, -1.16, 14.15], [-4.02, -4.64, 14.15], [-4.02, -2.32, 16.49], [0.0, -2.32, 16.49], [0.0, 0.0, 17.95], [-2.01, -3.48, 17.95], [-2.01, -1.16, 19.42], [-4.02, -4.64, 19.42], [0.0, -2.32, 21.76], [-4.02, -2.32, 21.76], [-2.03, -3.47, 24.05], [-0.01, -13.91, 24.08], [-4.04, -4.63, 25.56], [4.02, -11.59, 25.55], [-0.0, -2.32, 26.93], [2.01, -12.75, 26.99], [-1.99, -3.47, 29.12], [1.99, -10.46, 6.8], [0.0, -11.61, 8.88], [2.0, -8.13, 8.85], [4.03, -9.28, 10.32], [-0.02, -9.3, 10.36], [2.02, -10.44, 11.84], [4.01, -6.97, 11.84], [2.01, -8.13, 14.15], [0.0, -11.61, 14.15], [0.0, -9.29, 16.49], [4.02, -9.29, 16.49], [4.02, -6.97, 17.95], [2.01, -10.45, 17.95], [2.01, -8.13, 19.42], [0.0, -11.61, 19.42], [4.02, -9.29, 21.76], [0.0, -9.29, 21.76], [1.99, -10.45, 24.08], [-2.01, -10.45, 24.08], [-0.03, -11.61, 25.61], [2.02, -8.13, 25.56], [3.99, -9.3, 27.0], [0.01, -9.28, 27.0], [1.97, -10.45, 29.42], [0.97, -5.15, 53.79], [0.12, -3.6, 52.24], [0.11, -6.67, 52.2], [-3.03, -5.14, 51.94], [2.73, -5.14, 52.23], [-2.04, -6.89, 51.73], [-2.03, -10.35, 51.75], [0.98, -5.13, 51.15], [0.99, -8.62, 51.74], [-2.04, -10.36, 49.54], [-2.04, -6.9, 49.53], [0.97, -8.62, 49.54], [0.98, -5.14, 49.19], [-4.04, -6.85, 48.76], [1.99, -6.9, 48.78], [-1.06, -5.14, 48.79], [-1.03, -8.63, 48.85], [1.98, -6.89, 46.73], [-4.06, -6.89, 46.73], [-1.04, -8.63, 46.73], [-1.04, -5.14, 46.73], [-0.03, -3.4, 46.06], [-0.03, -6.89, 46.06], [-3.05, -5.14, 46.06], [-3.05, -8.63, 46.06], [-0.03, -6.89, 43.98], [-0.03, -3.4, 43.98], [-3.05, -8.63, 43.98], [-3.05, -5.14, 43.98], [-2.04, -10.37, 43.31], [-2.04, -6.89, 43.31], [0.97, -8.63, 43.31], [0.97, -5.14, 43.31], [-2.04, -6.89, 41.24], [-2.04, -3.4, 41.24], [0.97, -5.14, 41.24], [-5.06, -5.14, 41.24], [1.98, -6.89, 40.57], [-4.06, -6.89, 40.57], [-1.04, -8.63, 40.57], [-1.04, -5.14, 40.57], [-4.06, -6.89, 38.49], [1.98, -6.89, 38.49], [-1.04, -5.14, 38.49], [-1.04, -8.63, 38.49], [-0.03, -6.89, 37.83], [-0.03, -3.4, 37.83], [-3.05, -8.63, 37.83], [-3.05, -5.14, 37.83], [-0.05, -3.4, 35.69], [-0.03, -6.89, 35.87], [-3.04, -5.13, 35.69], [-3.04, -8.64, 35.7], [-1.98, -6.89, 35.08], [-2.05, -3.39, 35.02], [0.94, -5.2, 35.08], [-5.09, -5.09, 35.06], [-2.07, -10.33, 32.95], [-1.06, -6.91, 33.2], [0.5, -7.81, 33.19], [0.51, -6.01, 33.2], [2.04, -6.91, 31.99], [-1.06, -5.1, 32.03], [-1.05, -8.69, 31.99], [0.97, -12.11, 53.79], [0.12, -10.57, 52.24], [0.11, -13.64, 52.2], [3.01, -8.63, 51.94], [2.73, -12.11, 52.23], [3.99, -10.38, 51.73], [-2.03, -3.39, 51.75], [0.98, -12.09, 51.15], [-5.05, -5.13, 51.74], [-2.04, -3.39, 49.54], [4.0, -10.38, 49.53], [-5.06, -5.14, 49.54], [0.98, -12.11, 49.19], [1.99, -10.34, 48.76], [-4.04, -3.42, 48.78], [4.98, -8.62, 48.79], [-1.03, -1.67, 48.85], [-4.06, -3.4, 46.73], [1.98, -10.37, 46.73], [-1.04, -1.66, 46.73], [-1.04, -12.11, 46.73], [-0.03, -10.37, 46.06], [-0.03, -13.85, 46.06], [2.98, -8.63, 46.06], [2.98, -12.11, 46.06], [-0.03, -13.85, 43.98], [-0.03, -10.37, 43.98], [2.98, -12.11, 43.98], [2.98, -8.63, 43.98], [-2.04, -3.4, 43.31], [3.99, -10.37, 43.31], [-5.06, -5.14, 43.31], [0.97, -12.11, 43.31], [3.99, -10.37, 41.24], [-2.04, -10.37, 41.24], [0.97, -12.11, 41.24], [0.97, -8.63, 41.24], [-4.06, -3.4, 40.57], [1.98, -10.37, 40.57], [-1.04, -1.66, 40.57], [-1.04, -12.11, 40.57], [1.98, -10.37, 38.49], [-4.06, -3.4, 38.49], [-1.04, -12.11, 38.49], [-1.04, -1.66, 38.49], [-0.03, -13.85, 37.83], [-0.03, -10.37, 37.83], [2.98, -12.11, 37.83], [2.98, -8.63, 37.83], [-0.05, -10.37, 35.7], [-0.03, -13.85, 35.87], [2.99, -8.61, 35.7], [2.99, -12.11, 35.7], [4.06, -10.36, 35.07], [-2.05, -10.36, 35.01], [0.94, -12.17, 35.07], [0.94, -8.58, 35.08], [-2.07, -3.35, 32.96], [4.96, -10.35, 33.19], [-5.55, -4.31, 33.17], [0.48, -12.95, 33.19], [-4.02, -3.38, 31.99], [-1.07, -12.05, 31.95], [-1.07, -1.68, 31.99]], "largest_force_eV_per_A": 0.067}, "notes_on_the_results": {"warnings": ["RbHoS₂'s bare levels, and so the dipole, are those of its partly filled plane, and may be far from a real surface's. So may the line-up, where the crystals hardly bond.", "The slab of BAs carries a field, by which its levels are put 0.55 eV higher at the interface than in its middle. The values are less sure for that.", "Alone, the slab of BAs has states deep in its gap, as a face that isn't fully reconstructed does. Its bare levels, the dipole and the work may therefore be far from a real surface's, and so may the line-up where the crystals hardly bond.", "The joined cell has next to no gap in r²SCAN, so the offsets depend on how the states there are filled."], "why_null": "Values of bare_ionisation_energy_eV and bare_electron_affinity_eV that aren't known to be sound are left out."}, "run_times": ["structure search with the learned potential PET-MAD and D3 (200 atoms): 657 s on 16 vCPUs (AMD EPYC).", "r²SCAN+rVV10 potentials and edges of a bulk crystal in our DFT code, 2 runs (2 to 4 atoms): 4 to 5 s each on 16 vCPUs (AMD EPYC).", "HSE06 band edges of a bulk crystal in our DFT code (4 atoms): 28 s on 16 vCPUs (Intel Xeon).", "HSE06 band edges of a bulk crystal in our DFT code (2 atoms): 8 s on 16 vCPUs (Intel Xeon).", "r²SCAN+rVV10 relaxation of a slab in our DFT code, 5 runs (72 to 200 atoms): 84 to 1,307 s each on 16 vCPUs (AMD EPYC, Intel Xeon).", "r²SCAN+rVV10 single point of a slab in our DFT code, 5 runs (72 to 200 atoms): 35 to 551 s each on 16 vCPUs (AMD EPYC, Intel Xeon).", "HSE06 band edges of RbHoS₂, at listed points and over the zone, in our DFT code (4 atoms): 12 s on 16 vCPUs (Intel Xeon).", "HSE06 band edges of BAs, at listed points and over the zone, in our DFT code (2 atoms): 9 s on 16 vCPUs (AMD EPYC)."]}